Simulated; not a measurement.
{"series": "Sn clusters on θ-TaN(0001), with a full layer of NH in the places of the next N", "what_changes": "the number of atoms", "about": "These values are gathered from the members' own records, and the series may have further members that aren't given here. A pair of members is compared in the methods that have both. The methods disagree on it if two put it in opposite orders, each by more than any stated margin, and it's otherwise too close to tell if one is within that margin. Signs are counted likewise. A percentage is null where the mean size is within the margin. Agreement between methods doesn't show that they're right.", "quantities": [{"quantity": "heaped less flat, for the whole cluster (positive if flat is lower), in eV", "methods_and_checks": ["Slab DFT in our DFT code, on the lowest flat and heaped clusters that a search with learned potentials and DFT found. Each semilocal method relaxed those, and any hybrid's or VASP's values are single points. A positive binding is a gain. One that breaks or much stretches a bond of the slab counts as reacted, and is used only where no other was found, or where most clusters react. A cluster is heaped if an atom sits on top of others, or stands over 1.2 Å above one and clearly further from the slab, so an upright one counts. Any other is called flat, and can be tilted, puckered or even three-dimensional. Either may be a saddle. This method missed our own marks against measurements. In r²SCAN+rVV10, dimers' binding on metals had a median error of 47% (0.09 eV; always guessing the measured median gives 34%), too strong in 6 of 14, with the right sign in 10 of 11 changes over 0.1 eV. Lone atoms' binding, nearly all on metals, had a median error of 26% (0.53 eV; always guessing the measured median gives 15%), too strong in 21 of 26, with the right sign in 48 of 62 changes over 0.1 eV. Whether the flat cluster of six is the lower gave the observed wetting in 50 of 59 pairs, and wrongly said 'wets' in 9 and 'does not wet' in 0, while guessing that metals alone are wetted gets 50. No nitride, silica or passivated face was among these. The search can miss a form's lowest cluster, and the slab, its mesh or a sheet's cell can be too small. A search of twice the effort from another seed, on 25 random pairs whose surface mostly stays intact, ended over 0.1 eV lower for 8 of 129 structures and as much higher for 1 (by at most 1.2 eV, or 11% of that one's binding against free atoms). It found 6 forms that the first hadn't, and missed 3. With a denser mesh (and a metal one layer thicker) or a wider sheet, the binding per atom of 12 clusters of four against free atoms moved by at most 0.09 eV (2%). Heaped less flat moved by at most 0.11 eV (10% of its mean size), but for one case whose new search missed the lowest heap, by 2.0 eV."], "members": [{"member": "2 atoms", "note": "Its own record lists doubts.", "PBEsol": 0.66, "r²SCAN+rVV10": 0.5, "RPBE": 0.05}, {"member": "3 atoms", "note": "Its own record lists doubts.", "PBEsol": 0.21, "RPBE": -0.17}]}, {"quantity": "binding of the last atom, against a lone adatom, in eV", "methods_and_checks": ["Slab DFT in our DFT code, on the lowest flat and heaped clusters that a search with learned potentials and DFT found. Each semilocal method relaxed those, and any hybrid's or VASP's values are single points. A positive binding is a gain. One that breaks or much stretches a bond of the slab counts as reacted, and is used only where no other was found, or where most clusters react. A cluster is heaped if an atom sits on top of others, or stands over 1.2 Å above one and clearly further from the slab, so an upright one counts. Any other is called flat, and can be tilted, puckered or even three-dimensional. Either may be a saddle. This method missed our own marks against measurements. In r²SCAN+rVV10, dimers' binding on metals had a median error of 47% (0.09 eV; always guessing the measured median gives 34%), too strong in 6 of 14, with the right sign in 10 of 11 changes over 0.1 eV. Lone atoms' binding, nearly all on metals, had a median error of 26% (0.53 eV; always guessing the measured median gives 15%), too strong in 21 of 26, with the right sign in 48 of 62 changes over 0.1 eV. Whether the flat cluster of six is the lower gave the observed wetting in 50 of 59 pairs, and wrongly said 'wets' in 9 and 'does not wet' in 0, while guessing that metals alone are wetted gets 50. No nitride, silica or passivated face was among these. The search can miss a form's lowest cluster, and the slab, its mesh or a sheet's cell can be too small. A search of twice the effort from another seed, on 25 random pairs whose surface mostly stays intact, ended over 0.1 eV lower for 8 of 129 structures and as much higher for 1 (by at most 1.2 eV, or 11% of that one's binding against free atoms). It found 6 forms that the first hadn't, and missed 3. With a denser mesh (and a metal one layer thicker) or a wider sheet, the binding per atom of 12 clusters of four against free atoms moved by at most 0.09 eV (2%). Heaped less flat moved by at most 0.11 eV (10% of its mean size), but for one case whose new search missed the lowest heap, by 2.0 eV."], "members": [{"member": "2 atoms", "note": "Its own record lists doubts.", "PBEsol": -0.85, "r²SCAN+rVV10": -1.01, "RPBE": -0.84}, {"member": "3 atoms", "note": "Its own record lists doubts.", "PBEsol": -0.39, "RPBE": -0.08}, {"member": "4 atoms", "note": "Its own record lists doubts.", "PBEsol": 0.72, "RPBE": 2.1}]}]}